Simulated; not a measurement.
{"material": "amorphous Ge₂₈As₁₈Si₁₁Se₄₃", "family": "chalcogenide glasses", "design": {"Ge": 28, "As": 18, "Sb": 0, "Si": 11, "Ga": 0, "chalcogens": {"Se": 100}}, "nominal_atomic_percent": {"Ge": 28, "As": 18, "Si": 11, "Se": 43.0}, "method": "One small cell of this glass, which a learned potential quenched from the melt. r²SCAN-D3 in the DFT code relaxed the atoms without spin, in a cell whose volume the potential had set, and HSE06 was run on the result. A gap lies between a cell's highest filled and lowest empty levels at Γ. The gap without tail states leaves about four orbitals per hundred atoms out of each band. The formation energy is from the elements' crystals, with no correction. The quench is many orders of magnitude faster than any real melt's, and the glass has no hydrogen or pores, so a deposited film may be denser or lighter. This composition may crystallise or unmix when it is really melted. In tests r²SCAN-D3 lowered the potential's resting cells by 20 to 75 meV/atom, so the potential's structures are approximate.", "check_against_measurements": "None of these values has been checked against measurements.", "atoms_in_the_cell": {"As": 14, "Ge": 22, "Se": 34, "Si": 9}, "shows_crystalline_order": false, "formation_energy_ev_per_atom": -0.114, "r2scan_gap_ev": 0.449, "r2scan_gap_without_tail_states_ev": 1.389, "hse06_gap_ev": 0.771, "hse06_gap_without_tail_states_ev": 1.769, "relaxation": {"converged": true, "steps": 13, "energy_change_ev": -2.615, "largest_force_left_ev_per_angstrom": 0.051}, "structure_from_the_learned_potential": {"cubic_cell_side_angstrom": 13.022, "positions_angstrom": {"As": [[3.267, 5.044, 8.453], [1.69, 4.608, 10.345], [1.836, 8.503, 9.632], [8.311, 7.053, 12.454], [1.876, 6.985, 7.671], [4.277, 10.825, 11.412], [11.165, 11.316, 3.307], [9.452, 12.905, 0.1], [4.187, 9.249, 9.535], [8.632, 11.528, 3.458], [4.666, 7.466, 11.214], [5.259, 12.792, 1.042], [6.242, 1.353, 2.65], [12.096, 1.078, 9.984]], "Ge": [[11.678, 3.133, 1.286], [3.714, 5.298, 3.417], [8.192, 7.945, 7.342], [4.491, 1.179, 4.836], [2.45, 4.965, 1.318], [8.732, 0.725, 2.333], [11.386, 1.413, 12.396], [5.628, 8.185, 4.361], [3.908, 0.29, 7.531], [1.235, 2.238, 9.771], [1.067, 12.021, 11.092], [1.093, 2.216, 4.24], [11.863, 10.933, 7.474], [1.021, 10.716, 8.735], [10.527, 2.176, 3.39], [6.556, 5.257, 12.126], [6.179, 10.993, 2.45], [10.923, 2.867, 8.861], [4.365, 12.943, 10.069], [10.85, 5.765, 3.749], [7.084, 12.525, 12.408], [2.539, 10.803, 4.442]], "Se": [[2.614, 1.036, 11.413], [2.584, 0.229, 3.57], [1.467, 6.894, 0.176], [9.119, 4.0, 3.96], [9.05, 2.078, 7.618], [5.074, 10.757, 4.614], [7.838, 3.486, 0.224], [5.797, 7.152, 7.332], [3.295, 7.435, 4.347], [9.328, 7.772, 3.481], [10.028, 4.189, 10.637], [4.231, 3.779, 0.035], [11.361, 9.139, 12.946], [8.477, 7.698, 10.033], [6.422, 0.968, 10.655], [11.839, 7.153, 9.698], [11.093, 5.641, 1.139], [7.418, 10.41, 11.287], [6.497, 4.37, 9.858], [6.083, 5.074, 3.106], [2.233, 10.422, 12.51], [2.752, 11.143, 7.036], [12.872, 12.684, 0.399], [9.202, 5.687, 7.207], [1.954, 1.718, 7.571], [5.619, 8.864, 1.479], [9.849, 11.496, 8.693], [12.359, 4.079, 7.323], [1.047, 2.994, 1.717], [0.093, 8.17, 3.28], [7.978, 12.506, 5.577], [11.298, 8.908, 6.287], [11.837, 12.95, 6.118], [3.211, 3.474, 4.97]], "Si": [[12.515, 7.512, 1.171], [5.216, 6.132, 9.297], [9.87, 6.05, 9.318], [0.22, 5.623, 8.758], [6.52, 8.559, 12.366], [11.108, 9.051, 4.002], [5.985, 3.44, 1.516], [9.722, 13.009, 6.98], [11.096, 11.23, 0.907]]}}, "structure_relaxed_by_dft": {"cubic_cell_side_angstrom": 13.022, "positions_angstrom": {"As": [[3.315, 5.012, 8.268], [1.949, 4.655, 10.317], [1.993, 8.566, 9.359], [8.266, 6.871, 12.198], [1.938, 6.932, 7.435], [4.389, 10.713, 11.232], [11.096, 11.304, 3.521], [9.386, 12.95, 0.347], [4.367, 9.249, 9.245], [8.65, 11.552, 3.734], [4.684, 7.445, 10.864], [5.218, 12.711, 0.926], [6.182, 1.151, 2.683], [12.115, 1.177, 10.206]], "Ge": [[11.374, 3.342, 1.504], [3.468, 5.364, 3.404], [8.117, 7.954, 7.317], [4.553, 1.814, 5.007], [2.302, 4.889, 1.301], [8.682, 0.775, 2.638], [11.308, 1.495, 12.637], [5.585, 8.168, 3.78], [3.88, 0.326, 7.416], [1.306, 2.31, 9.819], [0.906, 11.869, 10.995], [0.951, 2.173, 4.113], [12.12, 10.987, 7.558], [1.345, 10.832, 8.608], [10.367, 2.376, 3.711], [6.365, 5.182, 11.941], [6.361, 10.659, 1.956], [10.952, 2.958, 9.01], [4.345, 12.81, 9.924], [10.534, 5.732, 4.17], [7.055, 12.474, 12.327], [2.606, 11.091, 4.171]], "Se": [[2.538, 0.824, 11.283], [2.917, 0.572, 3.607], [1.347, 6.829, 0.128], [8.73, 4.098, 4.074], [9.147, 2.094, 7.711], [5.118, 10.666, 4.199], [7.587, 3.346, 0.123], [5.831, 7.059, 7.033], [3.225, 7.585, 4.09], [9.165, 7.862, 3.917], [10.132, 4.431, 10.665], [3.889, 3.313, 0.326], [11.558, 9.276, 13.004], [8.709, 7.901, 9.995], [6.665, 0.459, 10.215], [12.089, 7.268, 9.751], [10.81, 5.758, 1.21], [7.884, 10.232, 12.1], [6.639, 4.337, 9.646], [5.806, 4.955, 3.118], [2.344, 10.458, 12.375], [2.966, 11.108, 6.729], [12.744, 12.897, 0.811], [9.424, 5.821, 7.164], [1.836, 1.597, 7.599], [5.092, 8.592, 1.104], [10.179, 11.476, 8.941], [12.397, 4.129, 7.465], [0.803, 3.01, 1.612], [12.995, 8.053, 3.354], [8.106, 12.189, 6.024], [11.801, 8.906, 6.406], [11.903, 13.015, 6.282], [2.566, 3.873, 5.057]], "Si": [[12.443, 7.442, 1.242], [5.325, 6.032, 9.016], [10.111, 6.243, 9.268], [0.429, 5.697, 8.788], [6.456, 8.398, 12.252], [11.083, 9.042, 4.225], [5.854, 3.26, 1.549], [9.856, 13.001, 7.251], [11.099, 11.28, 1.146]]}}, "run_times": ["a learned potential's quench at 0.5 K/ps in LAMMPS, 4 melts to a run, 4 runs (400 atoms): 9,217 to 9,330 s each on 4 vCPUs (AMD EPYC).", "a learned potential's quench of 6 small cells in LAMMPS (79 atoms): 295 s on 4 vCPUs (AMD EPYC).", "r²SCAN-D3 relaxation, 6 runs (77 to 79 atoms): 155 to 299 s each on 16 vCPUs (AMD EPYC, Intel Xeon).", "r²SCAN-D3 single point, 6 runs (77 to 79 atoms): 8 to 15 s each on 16 vCPUs (AMD EPYC, Intel Xeon).", "HSE06 single point, 6 runs (77 to 79 atoms): 23 to 45 s each on 16 vCPUs (AMD EPYC, Intel Xeon)."]}